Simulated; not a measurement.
{"formula": "Cm6OsBr10", "space_group": "P-1", "property": "magnetic ground state among collinear orders", "method": {"name": "r²SCAN+rVV10", "program": "dft", "known_error": "On compounds of Ce, Yb and the actinides in our tests, it told rightly whether a magnet has a net moment or is an antiferromagnet in 29 of 41, and gave moments to 30 of 43 that have no magnetic order."}, "notes": ["The moments are spins alone, and a site's is that within a sphere whose radius is about 0.4 of its atom's shortest bond.", "A label such as Cm1 counts that element's sites, in the structure's order.", "The values with spin–orbit coupling rest on a further run, with no atom moved and the spins started along c. All the others leave it out.", "Nearly all the compounds of Cm from which the hull is built are copies of like elements' compounds, so a missing competing phase is likelier than usual."], "caution": "Some of these results are doubtful; see the notes after them.", "values": {"magnetic_order": "antiferromagnetic", "kind_of_order_is_decided_in_this_method": true, "net_moment_μB_per_formula_unit": 0.0, "site_moments_μB": {"Cm1": [6.71, -6.71], "Cm2": [6.7, -6.7], "Cm3": [6.82, -6.82], "Os": [0.27, -0.27]}, "with_spin_orbit": {"sizes_of_spin_moments_μB": {"Cm": {"from": 6.54, "to": 6.64}, "Os": 0.3}}, "without_it_on_the_same_k_points": {"sizes_of_spin_moments_μB": {"Cm": {"from": 6.7, "to": 6.82}, "Os": 0.27}}, "list_of_orders": [{"order": "the ground state's order (spins opposed in none of the Cm1–Cm3 pairs at 3.78 Å, all of the Cm2–Cm2 pairs at 4.46 Å, all of the Cm1–Cm1 pairs at 4.50 Å, all of the Cm1–Cm3 pairs at 4.58 Å, all of the Cm2–Cm3 pairs at 6.02 Å, all of the Cm1–Cm2 pairs at 6.04 Å and all at 6.13 Å)", "energy_meV_per_magnetic_atom": -10.1}, {"order": "spins opposed in none of the Cm1–Cm3 pairs at 3.78 Å, none of the Cm2–Cm2 pairs at 4.46 Å, all of the Cm1–Cm1 pairs at 4.50 Å, all of the Cm1–Cm3 pairs at 4.58 Å, none of the Cm2–Cm3 pairs at 6.02 Å, all of the Cm1–Cm2 pairs at 6.04 Å and all at 6.13 Å", "energy_meV_per_magnetic_atom": -8.7}, {"order": "spins opposed in none of the Cm1–Cm3 pairs at 3.78 Å, all of the Cm2–Cm2 pairs at 4.46 Å, none of the Cm1–Cm1 pairs at 4.50 Å, all of the Cm1–Cm3 pairs at 4.58 Å, all of the Cm2–Cm3 pairs at 6.02 Å, none of the Cm1–Cm2 pairs at 6.04 Å and all at 6.13 Å", "energy_meV_per_magnetic_atom": -6.6}, {"order": "parallel spins on Cm1, Cm2 and Cm3 with Os opposed", "energy_meV_per_magnetic_atom": 0}]}, "structure": {"cell": {"a": 7.469, "b": 9.245, "c": 9.229, "alpha": 109.37, "beta": 97.45, "gamma": 106.99}, "sites": [["Cm", "2i", 0.0201, 0.6964, 0.9031], ["Cm", "2i", 0.122, 0.0417, 0.7503], ["Cm", "2i", 0.3795, 0.1506, 0.1914], ["Os", "1a", 0, 0, 0], ["Br", "2i", 0.0949, 0.3704, 0.8228], ["Br", "2i", 0.1861, 0.7255, 0.6339], ["Br", "2i", 0.2693, 0.0836, 0.4633], ["Br", "2i", 0.3757, 0.4769, 0.2831], ["Br", "2i", 0.4482, 0.8207, 0.0858]], "relaxed_in": "r²SCAN+rVV10", "starting_structure": "a guess, made by putting other elements into another crystal's structure, with its cell estimated from like compounds, by learned potentials and a fit to DFT's volumes"}, "ground_state": {"method": "r²SCAN+rVV10", "program": "dft", "energy_above_hull_meV_per_atom": 10}, "notes_on_the_results": {"notes": ["By their coarse meshes of k-points, the list's energies can be several meV off.", "Spins are parallel out to 4.01 Å, and opposed in all of the Cm2–Cm2 pairs at 4.46 Å and in all of the Cm1–Cm1 pairs at 4.50 Å. The pairs that Br bridges at over 140° are Cm–Br–Cm at 6.02 to 6.13 Å (173 to 176°), all opposed.", "This is the lowest state found from 43 collinear starts. The list's distances and energies, per Cm, are from rougher runs with fewer k-points, on the structure relaxed from parallel spins. With the full k-points, and relaxed only where that promised a gain, this state lies 10.1 meV per Cm below the state whose large Cm spins are parallel. Relaxing this order promised next to no gain, so its structure is the one to which the parallel start relaxed. The list leaves out further states, from −6.3 up.", "The ground state's band edges weren't searched for again with spin–orbit coupling, so its gap with that may be too wide.", "In r²SCAN+rVV10, a gap as narrow as this crystal's is often half the real one, or less."]}}